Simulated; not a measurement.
{"formula": "Ba2AgF6", "space_group": "Cmce", "property": "band gap", "method": {"name": "HSE06, without phonons or spin–orbit coupling", "program": "dft", "known_error": "We have no test on such magnets, and in our tests on 44 magnetic insulators of 3d metals HSE06 missed the measured gap by 0.7 eV on average."}, "notes": ["The least direct gap is taken within one spin.", "HSE06's band edges were sought on its k-mesh, at points where the ground state's bands lie at or near their edges, and where its own levels pointed to a narrower gap. So a place that symmetry doesn't fix is usually taken from those bands, and is only rough.", "Coordinates of k are in the reciprocal axes of the conventional cell.", "The remaining notes are on the crystal's structure and ground state.", "r²SCAN can choose the wrong magnetic order, or give one to a crystal that really has none."], "caution": "The crystal's structure or ground state is in some doubt; see the notes after the results.", "structure": {"cell": {"a": 15.765, "b": 6.094, "c": 6.123}, "sites": [["Ag", "4a", 0, 0, 0], ["Ba", "8d", 0.344, 0, 0], ["F", "8d", 0.1311, 0, 0], ["F", "8e", 0.25, 0.2481, 0.25], ["F", "8f", 0, 0.1829, 0.6422]], "relaxed_in": "r²SCAN", "starting_structure": "a guess, made by putting other elements into another crystal's structure, and relaxing or resizing it with learned potentials"}, "values": {"band_gap_eV": 2.73, "gap_type": "between opposite spins", "valence_top_at": "Γ", "conduction_bottom_at": "near k = (1, 0, 0.27)", "least_direct_gap_eV": 2.88, "least_direct_gap_at": "zone-boundary point k = (1, 0, 0)", "sizes_of_the_largest_moments_within_atomic_spheres_μB": {"Ag": 0.6, "F": 0.11}}, "ground_state": {"method": "r²SCAN", "program": "dft", "energy_above_hull_meV_per_atom": 14, "band_gap_eV": 1.06, "magnetic_order": "ferromagnetic", "kind_of_order_is_decided_in_this_method": false}, "notes_on_the_results": {"notes": ["The valence top is in the majority spin, and the conduction bottom in the other.", "The remaining notes are on the crystal's structure and ground state.", "The magnetic order is undecided, since the lowest states are too close to rank with confidence."]}, "run_times": {"this_property": ["HSE06 single point with band energies (18 atoms, 36 k-points, bands at 4 k-points, spin-polarised): 60 s on 16 vCPUs (AMD EPYC)."]}}